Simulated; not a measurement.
{"reaction": "Si(CH3)4 + Br → Si(CH2)(CH3)3 + HBr", "what": "Abstraction in the gas: Br takes H from C.", "about": "One reaction of two uncharged molecules in the gas. The first is a precursor for atomic layer or chemical vapour deposition, a fragment of one or the product of its earlier exchanges, and the other a co-reactant, etchant, by-product or radical that it may meet. Such reactions run where doses overlap, and are only analogues of those on a surface. The reaction was listed by rule, so the same pair may react faster in another way, and its molecules may never have been made. Each is taken as a monomer, though some, such as BH3 and many of Al's, dimerise. Formulas show which atoms are joined, and no multiple bonds.", "method": {"program": "PySCF 2.15.1, in Gaussian basis sets with density fitting. Elements beyond Kr have scalar-relativistic core potentials, and lighter ones no relativity.", "search": "The learned potential OrbMol-v2 searched each molecule's shapes, conformers and spins. It sought the path from random guesses with the bonds half made, and by drawing the free molecules together, and followed each saddle down on both sides. Isomers of one complex are taken to interconvert freely.", "structures": "The lowest few forms of each molecule and the lowest path's saddles were relaxed in ωB97X-D3(BJ), in def2-TZVP with def2-SVP on C and H. So were that path's intermediates, and the reactants' complex and the deepest one where the potential binds them by over 34 kJ/mol, in one whole spin. That functional also gave the harmonic vibrations (by finite differences), the dipoles, the Mayer bond orders and the Hirshfeld charges, whose free atoms are spherical, spin-restricted Hartree–Fock ones.", "energies": "Single points on those structures in def2-TZVPD, with no counterpoise correction. ωB97M-V is the main method, and each molecule has the spin that is lowest in it. Open shells are unrestricted, and so is a singlet saddle, pair's complex or molecule with a partly filled d shell, where ωB97X-D3(BJ) finds that lower. Those states were tested for stability only in that functional, from which the others start. The d⁰ molecules of Cr, Ru and Os were tested too, unless a doubt says otherwise, but are taken as open shells only where all four functionals prefer that by 8 kJ/mol or more, since exact exchange favours it. Other singlet molecules are restricted and untested. r²SCAN has no exact exchange, and usually puts barriers too low. Spin–orbit coupling is left out, but for the levels of free O, OH and halogen atoms, which are from separate first-order PBE0 runs in our DFT code.", "CCSD(T)": "On restricted Hartree–Fock orbitals with a frozen core, in def2-TZVPP, plus MP2's change on going to def2-QZVPP. It isn't extrapolated to a complete basis. Transition metals' outer s and p shells, and the d shells of Ga to Br and In to I, are correlated in these valence bases with no counterpoise correction, which overbinds their saddles and complexes (by up to 26 kJ/mol, or 39%, in a few tests in MP2).", "thermal_terms": "Ideal gases at 1 bar, of rigid rotors with unscaled harmonic vibrations, each in one conformer. The entropy of modes under about 100 cm⁻¹ is damped by Grimme's formula. All the methods share these terms.", "rates": "Transition-state theory from the free reactants over each saddle, with Eckart's tunnelling. That is in series with their meeting, as hard spheres 5 Å across, and with the products' parting, by detailed balance with such a meeting (or for a single product, with its falling apart at kT/h). They're forward rates, in the limit of high pressure, with any complex in a steady state. An error of 10 kJ/mol changes one eightfold at 300 °C. The shared entropies' error can be tenfold too, and isn't in the spread."}, "known_errors": ["Against measurements on small molecules, ωB97M-V missed three of our five marks. Its reaction enthalpies are off by 7 kJ/mol on average (8%) in 27 cases with no transition metal, which passed, and by 20 (24%) in 14 with one, which missed. Its 16 rates of abstraction are off threefold on average, which passed. Its 12 other rates are off twentyfold, and their changes between like cases by 106%, which missed. The worst are its only two of transition metals: Ti(NMe2)4 with NH3 is ten million times too slow, for no known reason, and Fe(CO)4 with H2, which changes spin, 20,000 times too fast. Its 20 activation energies are off by 7 kJ/mol (42%), which missed. In that order CCSD(T), which lacks that Ti case, is off by 6%, 16%, elevenfold, eightfold and 21%. Four more cases have no calculated rate. Nearly all the rates are of silanes and germanes, and none is of Mo, W, Ru, Rh or Ir, nor of an exchange between centres, a silylation, an addition to an oxo or a transfer of O.", "In 47 random cases with a rate, most of them small, a separate search from other random starts gave one over ten times higher in 1 (2%), by 300,000 times, and over ten times lower in 2.", "DFT refines only the potential's lowest saddle for a stage, unless that fails. "], "molecules": {"Si(CH3)4": {"spin": "singlet", "reacting_bonds": ["C–H 1.10 Å, order 0.93"], "charges_e": ["C -0.24"], "dipole_D": 0.0, "symmetry_number": 12}, "Br": {"spin": "doublet", "dipole_D": 0.0, "symmetry_number": 1}, "Si(CH2)(CH3)3": {"spin": "doublet", "dipole_D": 0.05, "symmetry_number": 1}, "HBr": {"spin": "singlet", "reacting_bonds": ["Br–H 1.42 Å, order 0.99"], "charges_e": ["Br -0.10"], "dipole_D": 0.95, "symmetry_number": 1}}, "reaction_enthalpy_at_298_K_kJ_mol": {"ωB97M-V": 66.7, "PW6B95-D3(BJ)": 60.3, "PBE0-D3(BJ)": 54.1, "r²SCAN-D4": 40.7, "CCSD(T)": 57.2, "range": "26.0 kJ/mol, 47% of their mean size", "signs": "agree"}, "of_which_zero_point_kJ_mol": -20.2, "reaction_entropy_at_298_K_J_mol_K": 56.4, "ωB97M-V_reaction_free_energy_at_1_bar_kJ_mol": {"100 °C": 45.8, "200 °C": 40.4, "300 °C": 34.9, "400 °C": 29.5}, "paths": [{"whole_spin": "doublet", "tries": 64, "path": "The lowest found. A lower one may exist.", "stages": [{"no_barrier": "On the potential the free products can fall together into the reactants' complex with no barrier. ωB97X-D3(BJ) single points at 19 places on that approach, from +2 to -75 kJ/mol over those molecules in their lowest spins, show none over 4 kJ/mol, though one between two of them wouldn't show, and that functional and basis tend to bind more than ωB97M-V does."}]}], "rates": {"no_saddle": "The methods enter only by the reaction's free energy, so their agreement says nothing of the rate's error.", "°C": [100, 200, 300, 400], "log10_rate_constant_cm3_per_molecule_and_s": {"ωB97M-V": [-15.9, -13.9, -12.6, -11.6], "PW6B95-D3(BJ)": [-15.0, -13.2, -12.0, -11.1], "PBE0-D3(BJ)": [-14.1, -12.5, -11.4, -10.7], "r²SCAN-D4": [-12.3, -11.0, -10.3, -9.8], "CCSD(T)": [-14.6, -12.8, -11.7, -10.9], "range": [3.6, 2.9, 2.3, 1.8]}, "ωB97M-V_log10_chance_per_collision": [-6.4, -4.5, -3.2, -2.3], "ωB97M-V_limited_at_300_°C_by": "the products' parting, so this is only a ceiling, and the need to line up can make the real rate far lower"}, "run_times": ["search over shapes, conformers and spins, with the learned potential OrbMol-v2, 3 runs (2 to 17 atoms): 14 to 30 s each on 4 vCPUs (AMD EPYC).", "ωB97X-D3(BJ) relaxations and vibrations, and single points in four functionals, in PySCF (17 atoms): 282 s on 8 vCPUs (AMD EPYC).", "ωB97X-D3(BJ) relaxations and vibrations, and single points in four functionals, in PySCF, 3 runs (1 to 16 atoms): 7 to 854 s each on 4 vCPUs (AMD EPYC).", "search for a reaction's path, with the learned potential OrbMol-v2 (18 atoms): 352 s on 16 vCPUs (AMD EPYC).", "ωB97X-D3(BJ) single points along a path, in PySCF (18 atoms): 434 s on 8 vCPUs (AMD EPYC).", "CCSD(T) in a triple-zeta basis, and MP2 in that and a quadruple-zeta one, in PySCF, 2 runs (16 to 17 atoms): 1,135 to 2,782 s each on 16 vCPUs (AMD EPYC).", "CCSD(T) in a triple-zeta basis, and MP2 in that and a quadruple-zeta one, in PySCF, 2 runs (1 to 2 atoms): 5 to 6 s each on 4 vCPUs (AMD EPYC)."]}